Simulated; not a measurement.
{"formula": "NaRaTiNbO6", "space_group": "F-43m", "property": "Bader charges", "method": {"name": "r²SCAN, with Bader's analysis of the density", "program": "our DFT code", "known_error": "In our tests on over 100 crystals, our DFT code's and VASP's mean charges of an element differed by 0.01 e in the median, and by about 0.3 e at most, in perchlorates, where our DFT code's match a calculation with all the electrons."}, "notes": ["A Bader charge is not an oxidation state: in a salt it's usually smaller, and in an alloy it also counts how the atoms share the space.", "Our own script averages the atoms' charges, and gives any maximum of the density on a bond between two like atoms of a non-metal or metalloid to those atoms.", "The values leave out spin–orbit coupling.", "The remaining notes are on the crystal's structure and ground state.", "Nearly all the compounds of Ra from which the hull is built are copies of like elements' compounds, so a missing competing phase is likelier than usual.", "The gap in r²SCAN is typically 20 to 30% too narrow, by our tests."], "values": {"mean_charges_e": {"Na": 0.91, "Ra": 1.62, "Ti": 2.36, "Nb": 2.83, "O": -1.29}, "mean_basin_volumes_Å3": {"Na": 9.1, "Ra": 22.0, "Ti": 7.0, "Nb": 9.0, "O": 13.5}}, "structure": {"cell": {"a": 8}, "sites": [["Na", "4a", 0, 0, 0], ["Ra", "4b", 0.5, 0.5, 0.5], ["Ti", "4c", 0.25, 0.25, 0.25], ["Nb", "4d", 0.75, 0.75, 0.75], ["O", "24g", 0.0009, 0.25, 0.25]], "relaxed_in": "r²SCAN", "starting_structure": "a guess, made by putting other elements into another crystal's structure, with its cell estimated from like compounds, by learned potentials and a fit to DFT's volumes"}, "ground_state": {"method": "r²SCAN", "program": "our DFT code", "energy_above_hull_meV_per_atom": 53, "magnetic_order": "none"}, "run_times": {"this_property": ["Our DFT code, r²SCAN single point with Bader charges (10 atoms, 7×7×7 k-mesh): 17 s on 4 vCPUs (Intel Xeon)."]}}